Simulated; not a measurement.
{"formula": "Ag3Mg2(PO4)3", "space_group": "C2/c", "property": "orbital make-up of the electronic states", "method": {"name": "r²SCAN, with Löwdin's projections of the states", "program": "our DFT code", "known_error": "In our tests on 61 crystals, our DFT code and VASP agreed within 0.05 eV on a centre and 1 point on a share nine times in ten, but another choice of orbitals often changes a share by 10 to 60% of itself, and typically moves a centre by 0.1 eV, or by 0.3 for an early metal's d and 0.7 for a metal's p."}, "notes": ["Our DFT code projects the states on free atoms' orbitals, made orthogonal by Löwdin's method, and our own script averages over energy, so counts and shares are approximate.", "A shell's centre is the mean energy of the middle 80% of its filled states, over all its element's atoms, and its marks are the means around their 10% and 90% points. Its count includes its share of the bonds, so a formally empty shell has one too.", "What a shell has below the lowest energy that is counted, as in the 2s bands of N, O and F, is left out, so its count can be short.", "Energies are from the valence-band top, and states are counted down to −12 eV. A shell may have gaps between its marks, so its centre is a mean and needn't be a level. Weight in a distant band can pull a mark far out, and the centre too.", "The shares of the highest filled and the lowest empty state are means over any states that are degenerate with them. Those within 0.3 eV can differ, since a flatter band nearby can outweigh that state.", "The rest of the states lies in shells that aren't named, such as most elements' outer s, or in no orbital, as between the atoms. Most metals' empty p shells aren't projected on, so their neighbours' counts and shares take in part of that weight.", "The remaining notes are on the crystal's structure and ground state.", "r²SCAN can choose the wrong magnetic order, or give one to a crystal that really has none."], "caution": "The crystal's structure or ground state is in some doubt; see the notes after the results.", "values": {"filled_shells": {"Ag 4d": {"electrons_per_atom": 9.6, "centre_eV": -2.47, "lower_mark_eV": -4.7, "upper_mark_eV": -0.9}, "P 3p": {"electrons_per_atom": 1.0, "centre_eV": -5.8, "lower_mark_eV": -6.8, "upper_mark_eV": -3.0}, "O 2p": {"electrons_per_atom": 5.1, "centre_eV": -3.6, "lower_mark_eV": -6.9, "upper_mark_eV": -1.0}}, "shares_within_0.3_eV_of_the_valence_band_top_percent": {"O 2p": 55, "Ag 4d": 42, "the rest": 3}, "shares_within_0.3_eV_of_the_conduction_band_bottom_percent": {"O 2p": 50, "Ag 4d": 45, "P 3p": 1, "the rest": 4}, "shares_of_the_highest_filled_state_percent": {"O 2p": 57, "Ag 4d": 40, "the rest": 2}, "shares_of_the_lowest_empty_state_percent": {"Ag 4d": 48, "O 2p": 47, "P 3p": 1, "the rest": 4}}, "structure": {"cell": {"a": 12.396, "b": 12.598, "c": 6.468, "beta": 115.87}, "sites": [["Ag", "4a", 0, 0, 0], ["Ag", "4e", 0, 0.2661, 0.25], ["Ag", "4e", 0, 0.5132, 0.25], ["Mg", "8f", 0.2257, 0.3408, 0.1382], ["P", "4e", 0, 0.7874, 0.25], ["P", "8f", 0.2401, 0.395, 0.6426], ["O", "8f", 0.0502, 0.2858, 0.964], ["O", "8f", 0.0932, 0.1388, 0.7264], ["O", "8f", 0.1243, 0.0888, 0.2911], ["O", "8f", 0.1752, 0.4976, 0.1134], ["O", "8f", 0.1855, 0.3374, 0.4093], ["O", "8f", 0.2256, 0.3255, 0.8232]], "relaxed_in": "r²SCAN", "starting_structure": "a guess, made by putting other elements into another crystal's structure, and relaxing or resizing it with learned potentials"}, "ground_state": {"method": "r²SCAN", "program": "our DFT code", "energy_above_hull_meV_per_atom": 3, "magnetic_order": "ferrimagnetic"}, "notes_on_the_results": {"notes": ["The remaining notes are on the crystal's structure and ground state.", "Its opposed Ag moments are equal, as in an antiferromagnet, and it counts as ferrimagnetic only because no symmetry relates their sites.", "Without a U, the gap in r²SCAN of a compound with moments on an open d shell can be several times too narrow."]}, "run_times": {"this_property": ["Our DFT code, r²SCAN single point with density of states (40 atoms, 150 k-points, 490-point k-mesh for the density of states, spin-polarised): 4.3 min on 16 vCPUs (AMD EPYC)."]}}